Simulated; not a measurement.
{"property": "cleavage", "host": "SiO2", "host_structure": "α-quartz", "plane": "(0 0 0 1)", "series": ["The cleavage of α-quartz SiO2", "The cleavage of α-quartz crystals on (0 0 0 1)"], "definition": "The work of separation is the energy to part the crystal at a cut, per unit area, and so is the sum of the two new faces' energies. The rigid one moves the two sides apart with no atom relaxed, and the traction is its slope with the opening. The cut is the one with the lowest relaxed work that was found in the plane's own cell, and the lowest work also counts any wider cell that was searched. Griffith's toughness is the stress intensity at which a sharp mode-I crack on this plane releases the lowest work, by anisotropic elasticity in plane strain. It is given as a range over the directions of the crack's front. It leaves out lattice trapping and plastic flow, so a ductile metal's real toughness is far higher. The z axis is the plane's normal, so a slab's upper face is (0 0 0 1).", "method": "r²SCAN in VASP 6.6.1 (a patched build), on 27 atoms that are 16.2 Å thick, in a cell of 4.91 × 4.91 Å at 60°, with about 12.5 Å of vacuum once they're apart. The learned potential PET-MAD ranked 8 cuts of the plane's own cell, and searched the lowest for other forms, in 138 relaxations from shakes and bursts of heat. It searched 2 doubled cells likewise, for reconstructions and stepped cuts, in 2674 more. r²SCAN then relaxed the starts that are listed, and every value and structure here is DFT's. No atom was added or removed, and a reconstruction of a longer period would be missed. Forms in which N or O pairs as in a molecule were left out, where there was any other. Proposed forms in which a layer peels off were left out, since in a metastable crystal they begin another phase. So were clean faces on which the search's heat or hard shakes had put an atom on another element's site, or sunk one metal below another, which takes diffusion. The slab's middle, with 7 of its atoms, was held as in the crystal. The rest was relaxed on 9 k-points, and the energy is on 25 k-points, with Gaussian smearing of 0.07 eV and, where its faces differ, a dipole correction. A relaxation had that only if the slab has a gap and its two vacuum levels differ by over 1 eV. The closed cell has the same points in the plane, and its cut was opened by lengthening its third vector. All values are from plane waves to 600 eV and the PAW datasets Si and O_GW_new. Stresses were corrected for the basis's Pulay stress. Moments, parallel on each face, were tried on the atoms that lose bonds, in the rigid cut and in any low slab with a gap under 0.6 eV. A magnetic state is given if it's over 4 meV lower, so where moments are just setting in, a traction can be too high by a few per cent of the peak. PBEsol and r²SCAN+rVV10 repeated the key energies, and the traction at r²SCAN's peak, as single points on its structures, strained to their own lattices, but for r²SCAN+rVV10, which is on r²SCAN's. HSE06 repeated the relaxed work on the unstrained structures and 9 k-points, with r²SCAN's change to the finer mesh added. The other functionals had the starting moments of r²SCAN's magnetic states, and tried no others. Bader's charges are from critic2. Neighbours are listed out to 1.97 Å, or to 1.22 times the nearest one's distance if that is more, and gaps are those on the k-mesh. There is no spin–orbit coupling, zero-point motion or temperature.", "known_errors": "On the cases calculated so far, the main method missed its check against published measurements, most of them taken from abstracts or at second hand: Griffith's toughness was off by 31% (0.18 MPa√m) at the median of 37 measured planes of brittle crystals, and too low in 25, and the order was right in 92% of the pairs whose measurements differ by over 30%. The plane of lowest toughness was one that is seen to cleave most readily in 36 of 47 crystals. In a sample of planes, a finer k-mesh or a thicker slab moved the work by under 1%, but by 3% where a face reconstructs deeply. Single points in a second code, our DFT code, on the same structures gave most works within 2%, and all within about 4%. With dispersion a slab still attracts its images: twice the vacuum raised such functionals' works by up to 0.013 J/m², which is 3% of a layered crystal's. A harder search of the wider cells was then added wherever a wider form competes, except in metallic elements, but such a plane may have a still lower one. The traction is that of the cut of the lowest rigid work, and on the learned potential another cut's peak is over 10% lower in 4% of planes.", "doubts": ["Some of these results are doubtful; see the notes after them."], "rigid_work_of_separation_J_per_m2": {"r2SCAN": 7.05, "PBEsol": 6.56, "r2SCAN+rVV10": 7.27}, "relaxed_work_of_separation_J_per_m2": {"r2SCAN": 1.202, "PBEsol": 0.874, "r2SCAN+rVV10": 1.422, "HSE06": 1.036}, "relaxed_work_of_separation_in_a_wider_cell_J_per_m2": {"r2SCAN": 1.162, "PBEsol": 0.863, "r2SCAN+rVV10": 1.381, "HSE06": 1.002}, "agreement_on_the_lowest_work": "The methods span 0.518 J/m², or 47% of their mean size.", "peak_traction_GPa": {"r2SCAN": 56.9, "PBEsol": 52.5, "r2SCAN+rVV10": 57.4}, "agreement_on_the_traction": "The methods span 4.9 GPa, or 9% of their mean size.", "opening_at_the_peak_r2SCAN_ang": 0.5, "Griffith_toughness_r2SCAN_MPa_sqrt_m": [0.35, 0.352], "stiffness_along_the_normal_r2SCAN_GPa": 107, "cut": {"bonds_broken_in_the_cell": "2 Si–O of 1.62 Å", "outermost_atoms": "1 O on both faces", "gap_between_its_atomic_planes_ang": 0.54, "bonds_broken_per_nm2": 9.6, "rigid_work_per_broken_bond_r2SCAN_eV": 4.6}, "perfect_crystal_r2SCAN": {"space_group": "P3_121 (152)", "conventional_cell_to_which_the_indices_refer": {"a_ang": 4.915, "c_ang": 5.412, "gamma": 120.0}, "gap_eV": 6.62, "atoms": [{"element": "O", "neighbours_ang": "2 Si at 1.615", "bader_charge_e": -1.64}, {"element": "Si", "neighbours_ang": "4 O at 1.615", "bader_charge_e": 3.27}]}, "rigid_opening_r2SCAN": {"columns": ["opening_ang", "energy_J_per_m2", "traction_GPa", "gap_eV"], "rows": ["0 | 0.0 | 0.0 | 6.63", "0.15 | 0.272 | 33.2 | 6.4", "0.3 | 0.915 | 50.4 | 5.98", "0.45 | 1.728 | 56.6 | 5.48", "0.5 | 2.012 | 56.9 | 5.29", "0.6 | 2.577 | 55.9 | 4.9", "0.8 | 3.637 | 49.4 | 4.13", "1.05 | 4.731 | 38.0 | 3.32", "1.4 | 5.788 | 22.9 | 2.55", "1.9 | 6.546 | 9.11 | 2.02", "2.6 | 6.898 | 2.47 | 1.82", "3.6 | 7.017 | 0.49 | 1.77", "apart | 7.045 | – | 1.78"]}, "starts_on_the_coarser_mesh_r2SCAN": [{"start": "the rigid cut", "cut": {"bonds_broken_in_the_cell": "2 Si–O of 1.61 Å, 2 Si–O of 1.62 Å", "outermost_atoms": "1 O on both faces", "shape": "the sides interlock by 1.80 Å"}, "work_J_per_m2": 4.63, "ended": "with atoms on other sites"}, {"start": "another start's end, with its atoms renumbered", "work_J_per_m2": 4.64}, {"start": "the rigid cut", "work_J_per_m2": 5.15}, {"start": "the rigid cut", "cut": {"bonds_broken_in_the_cell": "2 Si–O of 1.61 Å", "outermost_atoms": "1 O on both faces", "shape": "the sides interlock by 0.54 Å"}, "work_J_per_m2": 5.37}, {"start": "the potential's lowest", "work_J_per_m2": 3.16}, {"start": "the potential's lowest", "work_J_per_m2": 1.2, "ended": "as the one given"}, {"start": "the potential's lowest", "work_J_per_m2": 2.18}, {"start": "a shake of the best", "work_J_per_m2": 1.2}, {"start": "the potential's lowest", "cells": 2, "work_J_per_m2": 1.16, "ended": "as the one given"}, {"start": "a shake of the best", "cells": 2, "work_J_per_m2": 1.16}], "relaxed_slab_r2SCAN": {"slab_gap_eV": 6.68, "ionisation_energy_of_the_highest_filled_level_which_may_be_a_surface_state_eV": 8.82, "outermost_atoms_of_either_face": [{"element": "O", "depth_ang": 0.0, "moved_outwards_ang": -0.98, "moved_sideways_ang": 1.29, "neighbours_ang": "2 Si at 1.612", "bader_charge_e": -1.62}, {"element": "O", "depth_ang": 0.09, "moved_outwards_ang": 0.73, "moved_sideways_ang": 0.96, "neighbours_ang": "2 Si at 1.605", "bader_charge_e": -1.62}, {"element": "O", "depth_ang": 0.25, "moved_outwards_ang": 0.03, "moved_sideways_ang": 1.21, "neighbours_ang": "2 Si at 1.605", "bader_charge_e": -1.62}, {"element": "Si", "depth_ang": 0.64, "moved_outwards_ang": -0.99, "moved_sideways_ang": 2.54, "neighbours_ang": "2 O at 1.604, 1 O at 1.613, 1 O at 1.624", "bader_charge_e": 3.25}, {"element": "Si", "depth_ang": 0.66, "moved_outwards_ang": 0.8, "moved_sideways_ang": 1.37, "neighbours_ang": "3 O at 1.608, 1 O at 1.631", "bader_charge_e": 3.25}], "structure": {"cell_ang": [[4.915, 0.0, 0.0], [2.457, 4.256, 0.0], [0.0, 0.0, 28.2]], "atoms_ang": ["O -3.808 2.419 7.234", "Si -4.796 1.313 7.869", "O -4.252 -0.149 7.482", "O -1.370 1.525 7.321", "Si -2.356 2.661 7.890", "O -2.360 -2.750 9.482", "O -2.467 2.553 9.513", "Si -1.282 -2.041 10.460", "O -1.775 -0.639 11.078", "O -3.475 1.218 11.693", "Si -2.613 0.000 12.295", "O -3.550 -1.149 12.928", "O -1.678 0.607 13.466", "Si -1.151 1.994 14.099", "O -2.144 -2.500 14.732", "O -2.144 2.500 15.270", "Si -1.151 -1.994 15.903", "O -1.775 -0.637 16.505", "O -3.474 1.218 17.120", "Si -2.506 0.090 17.738", "O -3.435 -0.843 18.684", "O -1.353 0.669 18.716", "Si -1.127 3.371 20.308", "O -3.093 -2.307 20.877", "O -2.659 3.608 20.716", "Si -1.196 0.553 20.329", "O -2.648 0.252 20.964"]}}, "slab_in_the_wider_cell_r2SCAN": {"cell": "4.91 × 8.51 Å", "sort": "a reconstruction of the same cut", "slab_gap_eV": 6.6, "ionisation_energy_of_the_highest_filled_level_which_may_be_a_surface_state_eV": 8.84, "outermost_atoms_of_either_face": [{"element": "O", "depth_ang": 0.0, "neighbours_ang": "2 Si at 1.610", "bader_charge_e": -1.62}, {"element": "O", "depth_ang": 0.06, "neighbours_ang": "2 Si at 1.607", "bader_charge_e": -1.63}, {"element": "O", "depth_ang": 0.17, "neighbours_ang": "2 Si at 1.609", "bader_charge_e": -1.62}, {"element": "O", "depth_ang": 0.28, "neighbours_ang": "2 Si at 1.610", "bader_charge_e": -1.62}, {"element": "O", "depth_ang": 0.32, "neighbours_ang": "2 Si at 1.609", "bader_charge_e": -1.63}], "structure": {"cell_ang": [[2.457, -4.256, 0.0], [7.372, 4.256, 0.0], [0.0, 0.0, 28.2]], "atoms_ang": ["O -3.610 2.035 7.199", "Si -5.049 1.755 7.855", "O -5.617 0.300 7.460", "O -1.209 1.144 7.415", "Si -2.204 2.298 7.931", "O -2.462 -2.487 9.473", "O -2.408 2.316 9.552", "Si -1.279 -2.038 10.475", "O -1.650 -0.624 11.153", "O -3.553 1.135 11.653", "Si -2.612 0.000 12.295", "O -3.549 -1.149 12.928", "O -1.677 0.608 13.466", "Si -1.150 1.994 14.099", "O -2.144 -2.499 14.732", "O -2.144 2.500 15.270", "Si -1.150 -1.993 15.903", "O -1.899 -0.686 16.488", "O -3.382 1.300 17.169", "Si -2.524 0.073 17.760", "O -3.590 -0.640 18.757", "O -1.264 0.399 18.722", "Si -0.887 3.059 20.267", "O -4.395 -1.830 20.894", "O -2.439 3.267 20.657", "Si -1.000 0.206 20.315", "O -2.393 -0.099 21.059", "O 1.284 2.024 7.139", "Si 0.323 0.970 7.883", "O 0.849 -0.510 7.541", "O 3.784 2.892 7.304", "Si 2.277 3.084 7.836", "O 2.745 -2.961 9.476", "O 2.351 2.789 9.441", "Si 3.657 -2.033 10.438", "O 3.024 -0.676 11.029", "O 1.545 1.302 11.710", "Si 2.303 0.000 12.295", "O 1.365 -1.149 12.928", "O 3.237 0.608 13.466", "Si 3.764 1.994 14.099", "O 2.771 -2.499 14.732", "O 2.771 2.500 15.270", "Si 3.764 -1.993 15.903", "O 3.253 -0.611 16.545", "O 1.366 1.118 17.045", "Si 2.406 0.089 17.723", "O 1.657 -1.012 18.646", "O 3.386 0.890 18.725", "Si 3.564 3.827 20.363", "O 2.073 -2.636 20.783", "O 2.550 5.016 20.738", "Si 3.463 0.995 20.343", "O 2.502 -0.112 20.999"]}}, "notes_on_the_results": {"doubts": ["Atoms over 2 Å below the narrow slab's faces moved by up to 1.6 Å, which in a metastable crystal may begin another phase. Part of the gain would then be the crystal's, and grow with the slab's thickness.", "Even in the plane's own cell, the clean faces are a reconstruction that the search found, and which may need heat to form. Relaxed as they were cut, their work without spin is 3.43 J/m², or 285%, higher.", "The wider slab's relaxation reaches its held middle, whose bonds changed by up to 0.4% and whose forces reach 0.6 eV/Å. So a thicker slab may give a lower work.", "Atoms over 2 Å below the wider slab's faces moved by up to 1.3 Å, which in a metastable crystal may begin another phase. Part of the gain would then be the crystal's, and grow with the slab's thickness."]}, "run_times": ["r²SCAN relaxation of the crystal, in VASP (9 atoms): 170 s on 32 vCPUs (AMD EPYC).", "a search of cuts and their faces on the learned potential PET-MAD (27 atoms): 565 s on 16 vCPUs (AMD EPYC).", "r²SCAN relaxation of a slab, in VASP, 7 runs (27 atoms): 545 to 8,053 s each on 16 vCPUs (AMD EPYC, Intel Xeon).", "r²SCAN relaxation of a slab, from a shake, in VASP (27 atoms): 623 s on 16 vCPUs (AMD EPYC).", "r²SCAN single point of a slab, in VASP, 6 runs (27 atoms): 93 to 619 s each on 16 vCPUs (AMD EPYC).", "r²SCAN single point of the closed cell, in VASP, 2 runs (27 atoms): 29 to 60 s each on 16 vCPUs (Intel Xeon).", "r²SCAN single point of a partly opened cut, in VASP, 11 runs (27 atoms): 85 to 267 s each on 16 vCPUs (AMD EPYC, Intel Xeon).", "PBEsol relaxation of the crystal, in VASP (9 atoms): 65 s on 32 vCPUs (AMD EPYC).", "PBEsol single point of the closed cell, in VASP (27 atoms): 21 s on 16 vCPUs (Intel Xeon).", "PBEsol single point of a slab, in VASP, 2 runs (27 atoms): 94 to 100 s each on 16 vCPUs (AMD EPYC, Intel Xeon).", "PBEsol single point of a partly opened cut, in VASP (27 atoms): 109 s on 16 vCPUs (AMD EPYC).", "r²SCAN+rVV10 single point of the closed cell, in VASP (27 atoms): 56 s on 16 vCPUs (AMD EPYC).", "r²SCAN+rVV10 single point of a slab, in VASP, 2 runs (27 atoms): 217 to 297 s each on 16 vCPUs (AMD EPYC).", "r²SCAN+rVV10 single point of a partly opened cut, in VASP (27 atoms): 171 s on 16 vCPUs (AMD EPYC).", "HSE06 single point of the closed cell, in VASP (27 atoms): 359 s on 32 vCPUs (AMD EPYC).", "HSE06 single point of a slab, in VASP, 3 runs (27 to 54 atoms): 409 to 4,746 s each on 32 vCPUs (AMD EPYC).", "a search of faces in a wider cell on the learned potential PET-MAD, 4 runs (54 atoms): 1,712 to 6,450 s each on 16 vCPUs (AMD EPYC).", "r²SCAN relaxation of a slab, in VASP, 2 runs (54 atoms): 866 to 2,296 s each on 32 vCPUs (AMD EPYC).", "r²SCAN relaxation of a slab, from a shake, in VASP (54 atoms): 1,715 s on 32 vCPUs (AMD EPYC).", "r²SCAN single point of a slab, in VASP, 4 runs (54 atoms): 193 to 573 s each on 32 vCPUs (AMD EPYC).", "PBEsol single point of a slab, in VASP, 2 runs (54 atoms): 236 to 596 s each on 32 vCPUs (Intel Xeon).", "r²SCAN+rVV10 single point of a slab, in VASP, 2 runs (54 atoms): 399 to 498 s each on 32 vCPUs (AMD EPYC).", "r²SCAN phonons and stiffness of the unstrained crystal, in VASP (36 atoms): 1,230 s on 32 vCPUs (AMD EPYC)."]}